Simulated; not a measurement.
{"series": "Selective deposition: Hf(NMe₂)₄ [tetrakis(dimethylamido)hafnium] on a layer of each inhibitor on bare Ru(0001)", "what_changes": "the inhibitor", "about": "These values are gathered from the members' own records, and the series may have further members that aren't given here. A pair of members is compared in the methods that have both. The methods disagree on it if two put it in opposite orders, each by more than any stated margin, and it's otherwise too close to tell if one is within that margin. Signs are counted likewise. A percentage is null where the mean size is within the margin. Agreement between methods doesn't show that they're right.", "quantities": [{"quantity": "the whole precursor's adsorption energy on the full layer, in eV", "methods_and_checks": ["Plane-wave PAW DFT on slabs in the DFT code. Learned potentials proposed the structures, r²SCAN+rVV10 converged them, and any other method is a single point on those. Energies have no zero-point terms. Each member has the fastest of its searched reactions, by transition-state theory at 250 °C and 10 Pa, so the sort can change along the series. A product can fall back until its by-product leaves, or until a further step uses it up, which is assumed to take a second. An H atom that splits off an arriving molecule on a metal is assumed not to return. The layer is one packing in a small periodic cell, on an ideal slab, and a missing molecule repeats in every cell. A real layer has a range of gaps, and boundaries and dirt, and can spread aside to make room. A co-reactant can also change it, as by hydrolysing a silane's remaining ligands. So these numbers don't say whether a real film grows. No barrier in a layer has been checked against a measurement. Forty cases on layers were searched again, from another seed and with twice the effort. In r²SCAN+rVV10, 76 bound states moved by 0.06 eV on average (5% of the binding), and three were lower by 0.2 to 0.9 eV. 126 reactions' tops moved by 0.15 eV (13% of their mean distance from the gas's level): 12 were lower by 0.2 to 1.3 eV, and 14 higher by 0.2 to 1.0. So the fastest rate at 250 °C moved over a hundredfold on 17 of 75 faces. Both searches share their potentials and their rules for sites, and can miss the same path. These are calculated steps on ideal slabs, and no forecast of whether or where a film grows, even where the methods agree. A rule that we built on such steps called 22 of 50 published cases of selective deposition rightly (44%), where always saying “no selectivity” gets 25."], "members": [{"member": "AcOH [acetic acid]", "r²SCAN+rVV10": -0.59, "rev-vdW-DF2": -0.49, "optB88-vdW": -0.78}, {"member": "BuCHCH₂ [1-hexene]", "r²SCAN+rVV10": -0.73, "rev-vdW-DF2": -0.58, "optB88-vdW": -0.96}, {"member": "BuCN [pentanenitrile]", "r²SCAN+rVV10": -0.87, "rev-vdW-DF2": -0.68, "optB88-vdW": -1.0}, {"member": "BuNH₂ [butylamine]", "r²SCAN+rVV10": -1.0, "rev-vdW-DF2": -0.83, "optB88-vdW": -1.22}, {"member": "BuSH [butanethiol]", "r²SCAN+rVV10": -0.58, "rev-vdW-DF2": -0.49, "optB88-vdW": -0.75}, {"member": "CF₃COOH [trifluoroacetic acid]", "note": "It's held by a transfer of charge, with no bond, and so this depends on its coverage.", "r²SCAN+rVV10": -0.95, "rev-vdW-DF2": -0.8, "optB88-vdW": -1.18}, {"member": "CF₃C₂H₄SH [3,3,3-trifluoropropanethiol]", "r²SCAN+rVV10": -0.54, "rev-vdW-DF2": -0.45, "optB88-vdW": -0.73}, {"member": "C₆H₆ [benzene]", "r²SCAN+rVV10": -0.85, "rev-vdW-DF2": -0.7, "optB88-vdW": -0.95}, {"member": "EtI [iodoethane]", "r²SCAN+rVV10": -1.01, "rev-vdW-DF2": -0.81, "optB88-vdW": -1.08}, {"member": "EtOH [ethanol]", "r²SCAN+rVV10": -0.68, "rev-vdW-DF2": -0.54, "optB88-vdW": -0.82}, {"member": "EtSH [ethanethiol]", "r²SCAN+rVV10": -0.69, "rev-vdW-DF2": -0.49, "optB88-vdW": -0.78}, {"member": "Et₂S [diethyl sulfide]", "r²SCAN+rVV10": -0.89, "rev-vdW-DF2": -0.74, "optB88-vdW": -1.06}, {"member": "Et₂S₂ [diethyl disulfide]", "r²SCAN+rVV10": -0.69, "rev-vdW-DF2": -0.59, "optB88-vdW": -0.88}, {"member": "HCOOH [formic acid]", "r²SCAN+rVV10": -0.99, "rev-vdW-DF2": -0.8, "optB88-vdW": -1.11}, {"member": "Hhfac [hexafluoroacetylacetone (enol)]", "r²SCAN+rVV10": -0.87, "rev-vdW-DF2": -0.73, "optB88-vdW": -1.09}, {"member": "Hthd [2,2,6,6-tetramethyl-3,5-heptanedione (enol)]", "r²SCAN+rVV10": -0.68, "rev-vdW-DF2": -0.56, "optB88-vdW": -0.87}, {"member": "IMe [1,3-dimethylimidazol-2-ylidene]", "r²SCAN+rVV10": -0.74, "rev-vdW-DF2": -0.59, "optB88-vdW": -0.87}, {"member": "IiPr [1,3-diisopropylimidazol-2-ylidene]", "r²SCAN+rVV10": -0.77, "optB88-vdW": -0.95}, {"member": "MeSH [methanethiol]", "r²SCAN+rVV10": -0.73, "rev-vdW-DF2": -0.58, "optB88-vdW": -0.86}, {"member": "NMe₃ [trimethylamine]", "r²SCAN+rVV10": -0.82, "rev-vdW-DF2": -0.68, "optB88-vdW": -0.95}, {"member": "OctSH [1-octanethiol]", "r²SCAN+rVV10": -0.5, "rev-vdW-DF2": -0.44, "optB88-vdW": -0.7}, {"member": "PhNMe₂ [N,N-dimethylaniline]", "r²SCAN+rVV10": -0.93, "rev-vdW-DF2": -0.77, "optB88-vdW": -1.05}, {"member": "PhSH [benzenethiol]", "r²SCAN+rVV10": -0.9, "rev-vdW-DF2": -0.73, "optB88-vdW": -1.01}, {"member": "Si(nBu)(OH)₃ [butyltrihydroxysilane]", "r²SCAN+rVV10": -0.67, "rev-vdW-DF2": -0.58, "optB88-vdW": -0.87}, {"member": "Si(nPr)(OMe)₃ [trimethoxy(propyl)silane]", "r²SCAN+rVV10": -0.79, "optB88-vdW": -0.96}, {"member": "Si(nPr)Cl₃ [trichloro(propyl)silane]", "r²SCAN+rVV10": -1.83, "rev-vdW-DF2": -1.33, "optB88-vdW": -1.6}, {"member": "SiMe₂(nBu)(NMe₂) [butyl(dimethylamino)dimethylsilane]", "r²SCAN+rVV10": -0.78, "rev-vdW-DF2": -0.68, "optB88-vdW": -1.04}, {"member": "SiMe₂Cl₂ [dichlorodimethylsilane]", "note": "No sound bound state of the whole precursor was found."}, {"member": "SiMe₃(NEt₂) [(diethylamino)trimethylsilane]", "r²SCAN+rVV10": -0.56, "rev-vdW-DF2": -0.47, "optB88-vdW": -0.73}, {"member": "SiMe₃(NHSiMe₃) [hexamethyldisilazane]", "r²SCAN+rVV10": -0.7, "rev-vdW-DF2": -0.53, "optB88-vdW": -0.83}, {"member": "SiMe₃(NMe₂) [(dimethylamino)trimethylsilane]", "r²SCAN+rVV10": -0.71, "rev-vdW-DF2": -0.58, "optB88-vdW": -0.85}, {"member": "SiMe₃(OMe) [methoxytrimethylsilane]", "r²SCAN+rVV10": -0.74, "rev-vdW-DF2": -0.6, "optB88-vdW": -0.89}, {"member": "SiMe₃Cl [chlorotrimethylsilane]", "note": "No sound bound state of the whole precursor was found."}, {"member": "acetone", "r²SCAN+rVV10": -0.73, "optB88-vdW": -1.03}, {"member": "aniline", "r²SCAN+rVV10": -1.15, "rev-vdW-DF2": -0.88, "optB88-vdW": -1.19}, {"member": "benzotriazole", "r²SCAN+rVV10": -1.4, "rev-vdW-DF2": -0.97, "optB88-vdW": -1.3}, {"member": "butanal", "r²SCAN+rVV10": -0.76, "optB88-vdW": -0.94}, {"member": "ethanedithiol [1,2-ethanedithiol]", "rev-vdW-DF2": -0.56, "optB88-vdW": -1.03}, {"member": "hexyne [3-hexyne]", "r²SCAN+rVV10": -0.88, "rev-vdW-DF2": -0.74, "optB88-vdW": -1.07}, {"member": "iPrOH [isopropanol]", "rev-vdW-DF2": -0.5, "optB88-vdW": -0.78}, {"member": "imidazole", "r²SCAN+rVV10": -0.89, "rev-vdW-DF2": -0.81, "optB88-vdW": -1.29}, {"member": "phenol", "r²SCAN+rVV10": -0.93, "rev-vdW-DF2": -0.75, "optB88-vdW": -1.03}, {"member": "pyridine", "r²SCAN+rVV10": -0.69, "rev-vdW-DF2": -0.57, "optB88-vdW": -0.84}, {"member": "tBuCOOH [pivalic acid]", "r²SCAN+rVV10": -0.68, "rev-vdW-DF2": -0.57, "optB88-vdW": -0.87}, {"member": "thiophene", "r²SCAN+rVV10": -1.03, "rev-vdW-DF2": -0.8, "optB88-vdW": -1.09}, {"member": "toluidine [p-toluidine]", "r²SCAN+rVV10": -0.88, "rev-vdW-DF2": -0.72, "optB88-vdW": -1.01}, {"member": "triazole [1,2,4-triazole]", "r²SCAN+rVV10": -0.94, "rev-vdW-DF2": -0.76, "optB88-vdW": -1.04}]}, {"quantity": "the energy of the fastest reaction's top on the full layer, from the reactants, in eV"}, {"quantity": "the whole precursor's adsorption energy on the layer with one molecule missing, in eV", "methods_and_checks": ["Plane-wave PAW DFT on slabs in the DFT code. Learned potentials proposed the structures, r²SCAN+rVV10 converged them, and any other method is a single point on those. Energies have no zero-point terms. Each member has the fastest of its searched reactions, by transition-state theory at 250 °C and 10 Pa, so the sort can change along the series. A product can fall back until its by-product leaves, or until a further step uses it up, which is assumed to take a second. An H atom that splits off an arriving molecule on a metal is assumed not to return. The layer is one packing in a small periodic cell, on an ideal slab, and a missing molecule repeats in every cell. A real layer has a range of gaps, and boundaries and dirt, and can spread aside to make room. A co-reactant can also change it, as by hydrolysing a silane's remaining ligands. So these numbers don't say whether a real film grows. No barrier in a layer has been checked against a measurement. Forty cases on layers were searched again, from another seed and with twice the effort. In r²SCAN+rVV10, 76 bound states moved by 0.06 eV on average (5% of the binding), and three were lower by 0.2 to 0.9 eV. 126 reactions' tops moved by 0.15 eV (13% of their mean distance from the gas's level): 12 were lower by 0.2 to 1.3 eV, and 14 higher by 0.2 to 1.0. So the fastest rate at 250 °C moved over a hundredfold on 17 of 75 faces. Both searches share their potentials and their rules for sites, and can miss the same path. These are calculated steps on ideal slabs, and no forecast of whether or where a film grows, even where the methods agree. A rule that we built on such steps called 22 of 50 published cases of selective deposition rightly (44%), where always saying “no selectivity” gets 25."], "members": [{"member": "AcOH [acetic acid]", "r²SCAN+rVV10": -0.62, "rev-vdW-DF2": -0.51, "optB88-vdW": -0.79}, {"member": "BuCHCH₂ [1-hexene]", "r²SCAN+rVV10": -1.06, "rev-vdW-DF2": -0.86, "optB88-vdW": -1.36}, {"member": "BuCN [pentanenitrile]", "r²SCAN+rVV10": -2.06, "rev-vdW-DF2": -1.6, "optB88-vdW": -1.9}, {"member": "BuNH₂ [butylamine]", "r²SCAN+rVV10": -1.9, "rev-vdW-DF2": -1.3, "optB88-vdW": -1.54}, {"member": "BuSH [butanethiol]", "r²SCAN+rVV10": -0.66, "rev-vdW-DF2": -0.6, "optB88-vdW": -0.93}, {"member": "CF₃COOH [trifluoroacetic acid]", "note": "It's held by a transfer of charge, with no bond, and so this depends on its coverage.", "r²SCAN+rVV10": -0.88, "rev-vdW-DF2": -0.76, "optB88-vdW": -1.11}, {"member": "CF₃C₂H₄SH [3,3,3-trifluoropropanethiol]", "r²SCAN+rVV10": -0.57, "optB88-vdW": -0.75}, {"member": "C₆H₆ [benzene]", "r²SCAN+rVV10": -1.09, "rev-vdW-DF2": -0.67, "optB88-vdW": -0.96}, {"member": "EtI [iodoethane]", "r²SCAN+rVV10": -1.28, "rev-vdW-DF2": -0.69, "optB88-vdW": -0.82}, {"member": "EtOH [ethanol]", "r²SCAN+rVV10": -0.57, "rev-vdW-DF2": -0.27, "optB88-vdW": -0.66}, {"member": "EtSH [ethanethiol]", "r²SCAN+rVV10": -0.66, "rev-vdW-DF2": -0.55, "optB88-vdW": -0.82}, {"member": "Et₂S [diethyl sulfide]", "r²SCAN+rVV10": -1.27, "rev-vdW-DF2": -1.02, "optB88-vdW": -1.36}, {"member": "Et₂S₂ [diethyl disulfide]", "r²SCAN+rVV10": -1.42, "rev-vdW-DF2": -0.86, "optB88-vdW": -1.15}, {"member": "HCOOH [formic acid]", "r²SCAN+rVV10": -0.95, "rev-vdW-DF2": -0.77, "optB88-vdW": -1.09}, {"member": "Hhfac [hexafluoroacetylacetone (enol)]", "r²SCAN+rVV10": -1.72, "rev-vdW-DF2": -1.35, "optB88-vdW": -1.7}, {"member": "Hthd [2,2,6,6-tetramethyl-3,5-heptanedione (enol)]", "r²SCAN+rVV10": -1.18, "rev-vdW-DF2": -0.92, "optB88-vdW": -1.38}, {"member": "IMe [1,3-dimethylimidazol-2-ylidene]", "r²SCAN+rVV10": -1.08, "rev-vdW-DF2": -0.85, "optB88-vdW": -1.22}, {"member": "IiPr [1,3-diisopropylimidazol-2-ylidene]", "note": "It binds more strongly beyond a barrier to its entry.", "r²SCAN+rVV10": -1.23, "rev-vdW-DF2": -0.97, "optB88-vdW": -1.32}, {"member": "MeSH [methanethiol]", "r²SCAN+rVV10": -0.77, "rev-vdW-DF2": -0.26, "optB88-vdW": -0.55}, {"member": "NMe₃ [trimethylamine]", "r²SCAN+rVV10": -1.09, "rev-vdW-DF2": -0.87, "optB88-vdW": -1.18}, {"member": "OctSH [1-octanethiol]", "r²SCAN+rVV10": -0.62, "rev-vdW-DF2": -0.55, "optB88-vdW": -0.84}, {"member": "PhNMe₂ [N,N-dimethylaniline]", "r²SCAN+rVV10": -2.49, "rev-vdW-DF2": -1.85, "optB88-vdW": -1.99}, {"member": "PhSH [benzenethiol]", "r²SCAN+rVV10": -2.86, "rev-vdW-DF2": -2.14, "optB88-vdW": -2.22}, {"member": "Si(nBu)(OH)₃ [butyltrihydroxysilane]", "r²SCAN+rVV10": -0.63, "rev-vdW-DF2": -0.53, "optB88-vdW": -0.84}, {"member": "Si(nPr)(OMe)₃ [trimethoxy(propyl)silane]", "r²SCAN+rVV10": -2.05, "rev-vdW-DF2": -1.42, "optB88-vdW": -1.62}, {"member": "Si(nPr)Cl₃ [trichloro(propyl)silane]", "r²SCAN+rVV10": -4.05, "rev-vdW-DF2": -3.24, "optB88-vdW": -3.28}, {"member": "SiMe₂(nBu)(NMe₂) [butyl(dimethylamino)dimethylsilane]", "r²SCAN+rVV10": -2.38, "rev-vdW-DF2": -1.76, "optB88-vdW": -1.99}, {"member": "SiMe₂(nOct)(NMe₂) [(dimethylamino)dimethyl(octyl)silane]", "r²SCAN+rVV10": -1.23, "rev-vdW-DF2": -1.04, "optB88-vdW": -1.28}, {"member": "SiMe₂Cl₂ [dichlorodimethylsilane]", "note": "No sound bound state of the whole precursor was found."}, {"member": "SiMe₃(NEt₂) [(diethylamino)trimethylsilane]", "r²SCAN+rVV10": -3.38, "rev-vdW-DF2": -2.81, "optB88-vdW": -3.04}, {"member": "SiMe₃(NHSiMe₃) [hexamethyldisilazane]", "note": "No sound bound state of the whole precursor was found."}, {"member": "SiMe₃(NMe₂) [(dimethylamino)trimethylsilane]", "r²SCAN+rVV10": -3.04, "rev-vdW-DF2": -2.38, "optB88-vdW": -2.51}, {"member": "SiMe₃(OMe) [methoxytrimethylsilane]", "r²SCAN+rVV10": -1.67, "rev-vdW-DF2": -0.93, "optB88-vdW": -1.13}, {"member": "SiMe₃Cl [chlorotrimethylsilane]", "r²SCAN+rVV10": -2.63, "rev-vdW-DF2": -1.95, "optB88-vdW": -2.05}, {"member": "acetone", "r²SCAN+rVV10": -1.21, "rev-vdW-DF2": -0.86, "optB88-vdW": -1.19}, {"member": "aniline", "r²SCAN+rVV10": -3.08, "rev-vdW-DF2": -2.32, "optB88-vdW": -2.35}, {"member": "benzotriazole", "r²SCAN+rVV10": -2.61, "rev-vdW-DF2": -1.96, "optB88-vdW": -2.08}, {"member": "butanal", "r²SCAN+rVV10": -1.16, "rev-vdW-DF2": -0.55, "optB88-vdW": -0.88}, {"member": "ethanedithiol [1,2-ethanedithiol]", "r²SCAN+rVV10": -1.14, "rev-vdW-DF2": -0.96, "optB88-vdW": -1.28}, {"member": "hexyne [3-hexyne]", "note": "The full layer's own pose binds less well without the missing molecule.", "r²SCAN+rVV10": -0.7, "rev-vdW-DF2": -0.58, "optB88-vdW": -0.84}, {"member": "iPrOH [isopropanol]", "note": "It binds more strongly beyond a barrier to its entry.", "r²SCAN+rVV10": -1.18, "rev-vdW-DF2": -0.31, "optB88-vdW": -0.46}, {"member": "imidazole", "r²SCAN+rVV10": -1.63, "rev-vdW-DF2": -1.31, "optB88-vdW": -1.6}, {"member": "phenol", "r²SCAN+rVV10": -1.14, "rev-vdW-DF2": -0.91, "optB88-vdW": -1.2}, {"member": "pyridine", "r²SCAN+rVV10": -0.72, "rev-vdW-DF2": -0.58, "optB88-vdW": -0.85}, {"member": "tBuCOOH [pivalic acid]", "r²SCAN+rVV10": -1.19, "rev-vdW-DF2": -0.84, "optB88-vdW": -1.27}, {"member": "thiophene", "r²SCAN+rVV10": -1.67, "rev-vdW-DF2": -1.18, "optB88-vdW": -1.35}, {"member": "toluidine [p-toluidine]", "r²SCAN+rVV10": -2.41, "rev-vdW-DF2": -1.79, "optB88-vdW": -1.92}, {"member": "triazole [1,2,4-triazole]", "note": "It binds more strongly beyond a barrier to its entry.", "r²SCAN+rVV10": -1.06, "rev-vdW-DF2": -0.8, "optB88-vdW": -1.15}]}, {"quantity": "the energy of the fastest reaction's top on the layer with one molecule missing, from the reactants, in eV"}]}